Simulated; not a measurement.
{"material": "P2₁2₁2₁ BaGeO₃(001) on P-3m1 GeSb₄Te₇(0001)", "family": "junctions of semiconductors and insulators", "design": {"substrate": "GeSb4Te7", "film": "BaGeO3", "fit": 1}, "method": "Our DFT code. r²SCAN+rVV10 with PAW at 480 eV and a dipole correction, on two stoichiometric slabs that meet at one interface, in vacuum. A metal's slab is about 12 Å thick, and another's about 18 to 22 Å, or less in the densest crystals. The learned potential PET-MAD, with D3, thins the strained film, relaxes each slab's far face, and searches the placings of a few stored endings. It moves a magnetic metal, and some other magnets, only as a whole, and those thin as a usual metal does. For up to three pairs of endings, DFT then relaxes up to 6 Å on each side of the interface, with the rest of the film rigid, and the same atoms of each slab alone. The values are those of the pair with the highest work of separation less the cost of its two cuts, which is the potential's less what the bare slabs gain in DFT. Band edges are the unstrained bulk crystals' in HSE06, plus spin–orbit shifts from r²SCAN in VASP where an element is as heavy as Cu (in a magnet, only with Se, Br, Te or I). They are lined up by the atoms' potentials in each slab's middle, and followed to the interface along any field there. Where a metal's carriers enter r²SCAN's own bands, they are read just behind the relaxed atoms. The crystals were relaxed once beforehand in VASP's r²SCAN+rVV10, and PET-MAD ranked their faces.", "check_against_measurements": {"summary": "The valence offsets were compared with published measurements on 103 pairs, whatever face was measured, and the conduction offsets on 40, many of them derived from measured gaps. They were 0.91 and 0.93 eV off (root mean square). Half of the valence offsets were within 0.38 eV, but 19 missed by over 1 eV, and the worst by 3.9 eV. Sorted afterwards, those with a face that is said to be made neutral by a partly filled plane, or with a warning of a field, did no better than predicting no change, and those with a gap of over 6 eV were about 1.2 eV off. The work and the dipole are unchecked. About a fifth of the library was added after this comparison: most of its magnets, ordered alloys and semimetals, every crystal of over 24 atoms, and those with Pr, Nd or a noble gas.", "properties": {"valence offset": {"bar": "missed, with a mean error in a change of 0.92 eV, against a bar of 0.35 and 1.76 for predicting no change", "least_change_taken_as_resolved": "0.95 eV"}, "conduction offset": {"bar": "missed, with a mean error in a change of 0.70 eV, against a bar of 0.35 and 1.42 for predicting no change", "least_change_taken_as_resolved": "0.95 eV"}}}, "no_result": "The band edges of bulk GeSb₄Te₇ couldn't be calculated, so no DFT was run on the interface. The electrons did not reach self-consistency.", "run_times": ["r²SCAN+rVV10 potentials and edges of a bulk crystal in our DFT code, 2 runs (12 to 20 atoms): 17 to 19 s each on 16 vCPUs (AMD EPYC).", "HSE06 band edges of a bulk crystal in our DFT code (12 atoms): 36 s on 16 vCPUs (AMD EPYC).", "HSE06 band edges of a bulk crystal in our DFT code (20 atoms): 12 s on 60 vCPUs (AMD EPYC).", "structure search with the learned potential PET-MAD and D3 (246 atoms): 526 s on 16 vCPUs (AMD EPYC)."]}